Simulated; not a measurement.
{"material": "Fm-3m RbCl(100) on F-43m YPtSb(100)", "family": "junctions of semiconductors and insulators", "design": {"substrate": "YPtSb", "film": "RbCl", "fit": 1}, "method": "One abrupt interface between two stoichiometric slabs in vacuum, at 0 K, with the film strained to the substrate. Indices are on the axes of each space group's standard setting. Each crystal was relaxed beforehand in r²SCAN+rVV10 in VASP. The learned potential PET-MAD ranked its faces and endings, and with D3 chose the arrangement, and but for magnetic metals and some other magnets set the film's thinning and inner displacements and each slab's far face, which DFT holds as they are. r²SCAN+rVV10 in our DFT code (PAW, 480 eV, dipole correction) relaxed up to 6 Å on each side of the interface, and the same atoms of each slab alone, for up to three pairs of endings. The values are those of the pair with the highest work of separation less the cost of its two cuts, which is the potential's less what the bare slabs gain in DFT. Band edges are those of the unstrained bulk crystals in HSE06, plus any spin–orbit shift from r²SCAN in VASP, lined up by the atoms' potentials in each slab's middle, and followed to the interface along any field there.", "check_against_measurements": {"summary": "The valence offsets were compared with published measurements on 103 pairs, whatever face was measured, and the conduction offsets on 40, many of them derived from measured gaps. They were 0.91 and 0.93 eV off (root mean square). Half of the valence offsets were within 0.38 eV, but 19 missed by over 1 eV, and the worst by 3.9 eV. Sorted afterwards, those with a face that is said to be made neutral by a partly filled plane, or with a warning of a field, did no better than predicting no change, and those with a gap of over 6 eV were about 1.2 eV off. The work and the dipole are unchecked. About a fifth of the library was added after this comparison: most of its magnets, ordered alloys and semimetals, every crystal of over 24 atoms, and those with Pr, Nd or a noble gas.", "properties": {"valence offset": {"bar": "missed, with a mean error in a change of 0.92 eV, against a bar of 0.35 and 1.76 for predicting no change", "least_change_taken_as_resolved": "0.95 eV"}, "conduction offset": {"bar": "missed, with a mean error in a change of 0.70 eV, against a bar of 0.35 and 1.42 for predicting no change", "least_change_taken_as_resolved": "0.95 eV"}}}, "known_limit": "Our DFT code often warns that a k-mesh, which is shifted off Γ, lacks the crystal's symmetry. For 107 bulk crystals with that warning, the HSE06 gaps were within 0.1 eV of VASP's. Its effect on the slabs is untested.", "warnings": ["Nothing tests how far the two crystals would react in time, or whether this interface could be grown. Other faces, endings or oxygen contents can give very different values."], "caution": "Some of these results are doubtful; see the notes after them.", "substrate": {"formula": "YPtSb", "space_group": "F-43m", "lattice_lengths_A": [6.566, 6.566, 6.566], "face": "(100)", "cells_in_the_ending": 2, "outer_planes_before_relaxing": "Pt, Y₂Sb₂ at 1.6 Å", "on_the_relaxed_bare_face": "each element's outermost atom lies at a depth of 0.0 Å for Pt, 1.0 Å for Sb and 1.1 Å for Y", "hse06_gap_eV": 0.64, "r2scan_rvv10_gap_without_spin_orbit_coupling_eV": 0.53, "spin_orbit_coupling_included": true, "bare_ionisation_energy_eV": 3.82, "bare_electron_affinity_eV": 3.18}, "film": {"formula": "RbCl", "space_group": "Fm-3m", "lattice_lengths_A": [6.553, 6.553, 6.553], "face": "(100)", "cells_in_the_ending": 1, "outer_planes_before_relaxing": "RbCl, RbCl at 3.3 Å", "on_the_relaxed_bare_face": "each element's outermost atom lies at a depth of 0.0 Å for Cl and 0.0 Å for Rb", "note": "The lattice lengths are the unstrained crystal's, and the bare levels the strained film's.", "hse06_gap_eV": 6.29, "r2scan_rvv10_gap_without_spin_orbit_coupling_eV": 5.52, "spin_orbit_coupling_included": true, "bare_ionisation_energy_eV": 6.96, "bare_electron_affinity_eV": 0.66}, "fit": "2 cells of RbCl(100) on 2 of YPtSb(100), with [010] along [001], in 43.1 Å² and 66 atoms; the film is strained by +0.2% and +0.2% in the plane and +0.2% along its normal", "values": {"valence_offset_eV": -5.49, "conduction_offset_eV": 0.16, "work_of_separation_J_per_m2": 0.6, "shortest_distance_across_A": 3.08, "interface_dipole_eV": -2.35, "alignment": "straddling (type I), with the lower conduction edge in YPtSb and the higher valence edge in YPtSb"}, "standard_errors": {}, "definitions": {"valence_offset_eV": "The film's valence edge less the substrate's.", "conduction_offset_eV": "The film's conduction edge less the substrate's.", "work_of_separation_J_per_m2": "The energy to part the interface into two relaxed slabs, with the film still strained.", "shortest_distance_across_A": "The shortest distance between an atom of the substrate and one of the film.", "interface_dipole_eV": "How far joining raises the film's levels against the substrate's, from where a common vacuum level puts them."}, "search": ["the learned potential PET-MAD, with D3's dispersion, relaxed 32 placings, and has a work of separation of 0.69 J/m² for this one", "YPtSb(100) is made neutral by a partly filled outer plane, and ends, before relaxing and in 2 cells of its face, in Pt, Y₂Sb₂ at 1.6 Å", "RbCl ends, before relaxing and in one cell of its face, in RbCl, RbCl at 3.3 Å"], "other_endings": [], "bonding": "shortest distance across 3.08 Å (Cl–Y, the film's atom first); contacts within 1.17 times their covalent radii and 0.7 Å of both atoms' shortest: Cl–Y 4.6 per nm² at 3.08 Å, Rb–Pt 4.6 per nm² at 3.36 Å, Rb–Sb 4.6 per nm² at 3.54 Å", "structure": {"cell_A": [[4.643, 4.643, 0.0], [-4.643, 4.643, 0.0], [0.0, 0.0, 53.76]], "symbols": "Pt Y Sb Y Sb Pt Pt Y Sb Y Sb Pt Pt Y Sb Y Sb Pt Pt Y Sb Y Sb Pt Pt Y Sb Y Sb Pt Pt Y Sb Y Sb Pt Pt Y Sb Y Sb Pt Rb Cl Rb Cl Rb Cl Rb Cl Rb Cl Rb Cl Rb Cl Rb Cl Rb Cl Rb Cl Rb Cl Rb Cl", "substrate_atoms": 42, "positions_from_the_learned_potential_A": [[0.0, 2.33, 6.59], [0.0, 9.17, 7.73], [2.26, 6.97, 7.67], [0.0, 4.76, 7.73], [-2.25, 6.97, 7.68], [2.32, 4.65, 9.36], [-2.32, 4.65, 9.36], [2.32, 2.32, 11.0], [0.0, 4.65, 11.0], [-2.32, 2.32, 11.0], [-4.64, 4.64, 11.0], [0.0, 2.32, 12.62], [0.0, 6.96, 12.62], [4.64, 4.64, 14.26], [-2.32, 2.32, 14.26], [0.0, 4.64, 14.26], [2.32, 2.32, 14.26], [2.32, 4.64, 15.91], [-2.32, 4.64, 15.91], [2.32, 2.32, 17.55], [0.0, 4.64, 17.55], [-2.32, 2.32, 17.55], [0.0, 0.0, 17.55], [-0.0, 2.32, 19.19], [0.0, 6.96, 19.19], [4.64, 4.64, 20.83], [-2.32, 2.32, 20.83], [0.0, 4.64, 20.83], [-2.32, 6.96, 20.83], [2.32, 4.64, 22.47], [-2.32, 4.64, 22.47], [-2.32, 6.96, 24.09], [0.01, 4.64, 24.11], [-2.32, 2.32, 24.09], [4.64, 4.64, 24.11], [-0.0, 2.32, 25.75], [0.0, 6.96, 25.76], [4.44, 4.64, 27.46], [2.32, 6.9, 27.28], [0.2, 4.64, 27.46], [2.32, 2.39, 27.28], [-2.33, 4.64, 28.34], [-0.02, 4.65, 47.17], [2.3, 2.33, 47.17], [2.31, 2.34, 43.91], [-0.01, 4.66, 43.92], [-0.02, 4.65, 40.62], [2.3, 2.33, 40.62], [2.3, 2.33, 37.34], [-0.02, 4.65, 37.34], [-0.0, 4.66, 34.09], [2.29, 2.31, 34.05], [-2.32, 6.93, 30.85], [0.16, 4.65, 30.39], [4.62, 4.65, 47.17], [2.3, 6.98, 47.17], [-2.33, 2.34, 43.91], [4.63, 4.66, 43.92], [4.62, 4.65, 40.62], [2.3, 6.97, 40.62], [2.3, 6.97, 37.34], [4.62, 4.65, 37.34], [4.6, 4.66, 34.1], [-2.35, 2.36, 34.05], [-2.31, 2.37, 30.85], [4.48, 4.64, 30.39]], "relaxed_positions_A": [[0.0, 2.33, 6.59], [0.0, 9.17, 7.73], [2.26, 6.97, 7.67], [0.0, 4.76, 7.73], [-2.25, 6.97, 7.68], [2.32, 4.65, 9.36], [-2.32, 4.65, 9.36], [2.32, 2.32, 11.0], [0.0, 4.65, 11.0], [-2.32, 2.32, 11.0], [-4.64, 4.64, 11.0], [0.0, 2.32, 12.62], [0.0, 6.96, 12.62], [4.64, 4.64, 14.26], [-2.32, 2.32, 14.26], [0.0, 4.64, 14.26], [2.32, 2.32, 14.26], [2.32, 4.64, 15.91], [-2.32, 4.64, 15.91], [2.32, 2.32, 17.55], [0.0, 4.64, 17.55], [-2.32, 2.32, 17.55], [0.0, 0.0, 17.55], [0.0, 2.32, 19.19], [0.0, 6.96, 19.19], [4.64, 4.64, 20.83], [-2.32, 2.32, 20.83], [0.0, 4.64, 20.83], [-2.32, 6.96, 20.83], [2.32, 4.64, 22.47], [-2.32, 4.64, 22.47], [-2.32, 6.96, 24.09], [0.01, 4.64, 24.13], [-2.32, 2.33, 24.09], [4.64, 4.64, 24.13], [-0.0, 2.32, 25.73], [-0.0, 6.96, 25.73], [4.46, 4.64, 27.46], [2.32, 6.9, 27.32], [0.18, 4.64, 27.46], [2.32, 2.38, 27.32], [-2.32, 4.64, 28.4], [-0.02, 4.65, 47.13], [2.3, 2.33, 47.13], [2.31, 2.34, 43.87], [-0.01, 4.66, 43.89], [-0.02, 4.65, 40.59], [2.3, 2.33, 40.59], [2.3, 2.33, 37.31], [-0.02, 4.65, 37.31], [0.01, 4.65, 33.98], [2.3, 2.31, 34.08], [-2.32, 6.93, 30.86], [0.13, 4.65, 30.54], [4.62, 4.65, 47.13], [2.3, 6.98, 47.13], [-2.33, 2.34, 43.87], [4.63, 4.66, 43.89], [4.62, 4.65, 40.59], [2.3, 6.97, 40.59], [2.3, 6.97, 37.31], [4.62, 4.65, 37.31], [4.6, 4.65, 33.99], [-2.34, 2.36, 34.08], [-2.32, 2.36, 30.86], [4.51, 4.64, 30.54]], "largest_force_eV_per_A": 0.015}, "notes_on_the_results": {"warnings": ["YPtSb's bare levels, and so the dipole, are those of its partly filled plane, and may be far from a real surface's. So may the line-up, where the crystals hardly bond."]}, "run_times": ["structure search with the learned potential PET-MAD and D3 (66 atoms): 99 s on 16 vCPUs (AMD EPYC).", "r²SCAN+rVV10 potentials and edges of a bulk crystal in our DFT code, 2 runs (2 to 3 atoms): 4 to 6 s each on 16 vCPUs (AMD EPYC).", "HSE06 band edges of a bulk crystal in our DFT code, 2 runs (2 to 3 atoms): 5 to 9 s each on 16 vCPUs (AMD EPYC).", "r²SCAN+rVV10 relaxation of a slab in our DFT code, 3 runs (24 to 66 atoms): 35 to 262 s each on 16 vCPUs (Intel Xeon).", "r²SCAN+rVV10 single point of a slab in our DFT code, 3 runs (24 to 66 atoms): 25 to 97 s each on 16 vCPUs (AMD EPYC, Intel Xeon)."]}